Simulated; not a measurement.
{"series": "Adsorption of compounds of In on bare wurtzite ZnO(10-10)", "what_changes": "the ligands", "about": "These values are gathered from the members' own records, and the series may have further members that aren't given here. A pair of members is compared in the methods that have both. The methods disagree on it if two put it in opposite orders, each by more than any stated margin, and it's otherwise too close to tell if one is within that margin. Signs are counted likewise. A percentage is null where the mean size is within the margin. Agreement between methods doesn't show that they're right.", "quantities": [{"quantity": "adsorption energy, in eV", "methods_and_checks": ["Plane-wave PAW DFT, with one adsorbate in a periodic slab's cell. A learned potential proposed the poses, r²SCAN+rVV10 relaxed the best, and the other functionals took its lowest structure, which they relaxed again on metals and left as it was elsewhere, so another form may be lower in them. Each value is for the lowest structure found in which the adsorbate stays whole, counted from the clean slab and the free adsorbate, and is negative for binding. A member that reacted in every start, or in effect in its lowest structure, is missing. Reactions weren't searched for and no barrier was calculated, so a member with no remark on a lower product may be only metastable too. Members can also differ in their cell, as each one's coverage shows, and unlike surfaces in their slab's thickness and in how fully they're ended."], "members": [{"member": "InCl3", "note": "0.7 per nm²; In bonded to the surface's O at 2.15 Å; counted from the monomer, though its vapour can be largely dimers; its class is unchecked against measurements", "r²SCAN+rVV10": -3.62, "rev-vdW-DF2": -3.03, "RPBE-D3": -3.07, "HSE06-D3": -3.6, "ωB97M-V": -3.6}, {"member": "InCp", "note": "0.7 per nm²; In bonded to the surface's Zn at 2.79 Å, with 4 In–C bonds much stretched; its class is unchecked against measurements; its own record has a doubt", "r²SCAN+rVV10": -2.14, "rev-vdW-DF2": -1.88, "RPBE-D3": -2.2, "HSE06-D3": -2.04, "ωB97M-V": -1.94}, {"member": "InMe3", "note": "0.7 per nm²; C bonded to the surface's Zn at 2.04 Å, with 1 In–C bond much stretched; the search also met a lower product of a reaction, at -2.08 eV in r²SCAN+rVV10; its class is unchecked against measurements; its own record has a doubt", "r²SCAN+rVV10": -1.92, "rev-vdW-DF2": -1.64, "RPBE-D3": -1.8, "HSE06-D3": -1.94, "ωB97M-V": -1.85}, {"member": "InEt3", "note": "0.7 per nm²; In bonded to the surface's O at 2.18 Å, with 1 In–C bond much stretched; the search also met a lower product of a reaction, at -2.53 eV in r²SCAN+rVV10; its class is unchecked against measurements; its own record has a doubt", "r²SCAN+rVV10": -2.33, "rev-vdW-DF2": -1.9, "RPBE-D3": -2.21, "HSE06-D3": -2.28, "ωB97M-V": -2.25}, {"member": "InMe2(dmp)", "note": "0.7 per nm²; N bonded to the surface's Zn at 2.09 Å, with 1 In–N bond much stretched; its class is unchecked against measurements; its own record has a doubt", "r²SCAN+rVV10": -2.41, "rev-vdW-DF2": -1.92, "RPBE-D3": -2.38, "HSE06-D3": -2.42, "ωB97M-V": -2.4}, {"member": "In(NMe2)3", "note": "0.5 per nm²; In bonded to the surface's O at 2.19 Å; counted from the monomer, though its vapour can be largely dimers; its class is unchecked against measurements", "r²SCAN+rVV10": -4.5, "rev-vdW-DF2": -3.86, "RPBE-D3": -4.23, "HSE06-D3": -4.28, "ωB97M-V": -4.44}, {"member": "In(acac)3", "note": "0.5 per nm²; In bonded to the surface's O at 2.14 Å, with 1 In–O bond much stretched; its class is unchecked against measurements; its own record has a doubt", "r²SCAN+rVV10": -4.12, "rev-vdW-DF2": -3.39, "RPBE-D3": -3.7, "HSE06-D3": -4.06, "ωB97M-V": -4.26}], "agreement": {"margin": 0.05, "all methods": {"on_each_member's_sign": {"agree": 7, "disagree": 0}, "on_each_pair's_order": {"agree": 18, "disagree": 0, "too_close_to_tell": 3}}, "rev-vdW-DF2 against r²SCAN+rVV10": {"on_each_member's_sign": {"agree": 7, "disagree": 0}, "on_each_pair's_order": {"agree": 18, "disagree": 0, "too_close_to_tell": 3}, "mean_difference": 0.489, "mean_absolute_difference_as_percent_of_the_mean_size": 16.3, "mean_absolute_difference_in_changes_between_members_as_percent_of_their_mean_size": 17.6}, "RPBE-D3 against r²SCAN+rVV10": {"on_each_member's_sign": {"agree": 7, "disagree": 0}, "on_each_pair's_order": {"agree": 20, "disagree": 0, "too_close_to_tell": 1}, "mean_difference": 0.207, "mean_absolute_difference_as_percent_of_the_mean_size": 7.5, "mean_absolute_difference_in_changes_between_members_as_percent_of_their_mean_size": 21.2}, "HSE06-D3 against r²SCAN+rVV10": {"on_each_member's_sign": {"agree": 7, "disagree": 0}, "on_each_pair's_order": {"agree": 21, "disagree": 0}, "mean_difference": 0.06, "mean_absolute_difference_as_percent_of_the_mean_size": 2.3, "mean_absolute_difference_in_changes_between_members_as_percent_of_their_mean_size": 7.5}, "ωB97M-V against r²SCAN+rVV10": {"on_each_member's_sign": {"agree": 7, "disagree": 0}, "on_each_pair's_order": {"agree": 21, "disagree": 0}, "mean_difference": 0.0429, "mean_absolute_difference_as_percent_of_the_mean_size": 2.8, "mean_absolute_difference_in_changes_between_members_as_percent_of_their_mean_size": 9.3}}}]}